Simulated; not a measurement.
{"property": "how strain changes a point defect's energies", "host": "zinc-blende InP", "formula": "InP", "defect": "Si on a site of In paired with a vacancy of In", "symbol": "Si_In–v_In", "method": "Plane-wave PAW DFT, in a supercell of 256 sites with one k-point away from Γ, Gaussian smearing of 0.01 eV and no symmetry, at 0 K and without vibrations, dispersion or spin–orbit coupling. Each charge starts from its own lowest site, structure and spin, which a search of many sites, rebonded shapes and random moves had found in r²SCAN and HSE06, without strain and with an older build. HSE06 relaxed the atoms to 0.005 eV/Å without strain, and to 0.01 at each strain of the series. DD-r²SCAN and r²SCAN each moved the atoms again, without strain. Each method has its own lattice and elastic constants, and its cutoff's middle is 390 eV in HSE06, 450 eV in DD-r²SCAN and 450 eV in r²SCAN. DD-r²SCAN is a dielectric-dependent global hybrid on r²SCAN, whose 10.3% of exact exchange is the inverse of r²SCAN's optical permittivity. Each relaxed cell was searched for lower electronic states, with an open shell's net spin held. A strained one starts from the unstrained structure and magnetic order, so another form may come lower under strain. Dipoles come from the stress less the perfect supercell's, averaged over the defect's own symmetry. Charged formation energies have Kumagai and Oba's correction, with r²SCAN's static permittivity and its slope in the strain. Their dipoles take the band edge's own slope, in place of the program's estimated offset.", "known_error": "Against measurements, and as a share of their mean size, HSE06 missed the volumes of 12 dopants in Si, Ge, GaAs and diamond by 20% on average, the pressure shifts of 16 levels in Si, Ge, GaAs and InP by 19%, and the traceless dipoles of 6 defects in Si and diamond by 26%, with every clear sign right. Most of those levels' shifts are largely the band's own. No other host was checked, and so no oxide or nitride.", "definitions": "Strain and stress are positive in tension. The conventional cell's a lies along x and its b in the plane of x and y, and tensors are listed as xx, yy, zz, yz, xz and xy. The elastic dipole is minus the formation energy's slope in the strain, with the atoms' chemical potentials fixed. The relaxation volume is that energy's slope in the pressure, where 1 Å³ is 6.24 meV/GPa. It's the crystal's change of volume at a fixed number of sites. An atom's listed neighbours are only its nearest, and may leave out bonds that are over about a tenth longer. So these volumes and the series leave out the new site that a vacancy's atom may take elsewhere, which its formation volume and enthalpy would include. A charged defect's values depend on where its electrons go, and have the Fermi level tied to the valence band's top unless they name the conduction band. Where a strain splits either edge, dipoles and slopes take its mean, while the series takes the highest valence state and the lowest conduction one. Under biaxial strain the crystal is a film on the named plane with a free face, and under uniaxial stress a bar along the named direction with free sides, both by linear elasticity. Slopes are for the printed orientation under each equivalent plane or direction. The series takes at each sign the one that lowers the energy most, as if the defect could turn. Each charge is oriented and turned by itself, so the difference of two charges' printed slopes needn't be a level's.", "notes": ["By the search it can also take the charge 0 and +1, at which it wasn't strained."], "host_crystal": {"space_group": "F-43m", "a_b_c_Å": {"HSE06": [5.902, 5.902, 5.902], "DD-r²SCAN": [5.892, 5.892, 5.892], "r²SCAN": [5.907, 5.907, 5.907]}, "volume_per_atom_Å3": {"HSE06": 25.7, "DD-r²SCAN": 25.57, "r²SCAN": 25.76}, "bulk_modulus_GPa": {"HSE06": 69, "DD-r²SCAN": 71, "r²SCAN": 68}, "elastic_constants_in_HSE06_GPa": {"C11": 100, "C12": 54, "C44": 47}, "band_gap_eV": {"HSE06": 1.36, "DD-r²SCAN": 1.53, "r²SCAN": 1.03}, "gap_under_pressure_meV_per_GPa": {"HSE06": 88.5, "DD-r²SCAN": 87.7, "r²SCAN": 85.5}, "dipole_to_add_per_unit_charge_for_the_conduction_band_in_HSE06_eV": [6.1, 6.1, 6.1, 0.0, 0.0, 0.0]}, "states": [{"charge": -1, "net_spin_μB": 1, "structure_in_HSE06": {"point_group_within_0.04_Å": "1", "in_words": "One Si has 4 P at 2.24 to 2.33 Å, and lies on a site of In, which in the perfect crystal has 4 neighbours at a mean 2.56 Å. A site of In, which in the perfect crystal has 4 neighbours at a mean 2.56 Å, is empty, with 2 P at 2.23 to 2.24 Å, 1 P at 2.49 Å and 1 P at 2.65 Å from its middle. The host's other largest moves are P by 0.34 Å, P by 0.33 Å and P by 0.31 Å. The largest moments, in μB, are 0.66 on P.", "nearest_atoms_Å": ["Si 1.47 0.04 -1.48", "P -2.77 -1.33 0.21", "P 0.10 1.12 -0.07", "P -2.75 1.24 2.81", "P 2.85 1.30 -2.85", "P 0.15 -1.36 -2.79", "P 2.82 -1.34 -0.17", "P 0.04 -1.55 3.03"]}, "Bader_charges_and_volumes_in_HSE06": "Si +1.92 e and 10.5 Å³; the perfect host's In +0.99 e and 21.4 Å³; the perfect host's P -0.99 e and 30.0 Å³", "elastic_dipole_eV": {"HSE06": [-13.4, -15.2, -13.1, 1.0, -2.5, 1.4], "DD-r²SCAN": [-14.0, -15.7, -13.6, 1.2, -2.5, 1.6], "r²SCAN": [-14.3, -15.9, -13.8, 1.2, -2.6, 1.8]}, "relaxation_volume_Å3": {"HSE06": -32.1, "DD-r²SCAN": -32.6, "r²SCAN": -34.4}, "relaxation_volume_with_the_Fermi_level_at_the_conduction_band_Å3": {"HSE06": -46.3, "DD-r²SCAN": -46.6, "r²SCAN": -48.1}, "slopes_of_the_formation_energy": {"meV_per_%_of_biaxial_strain": {"(0 0 1)": {"HSE06": 146, "DD-r²SCAN": 149, "r²SCAN": 152}, "(0 1 0)": {"HSE06": 102, "DD-r²SCAN": 105, "r²SCAN": 107}, "(1 0 0)": {"HSE06": 139, "DD-r²SCAN": 141, "r²SCAN": 140}}, "meV_per_%_of_strain_under_uniaxial_stress": {"[1 1 0], [0 1 1]": {"HSE06": 58, "DD-r²SCAN": 58, "r²SCAN": 58}, "[1 -1 0]": {"HSE06": 87, "DD-r²SCAN": 90, "r²SCAN": 94}, "[1 0 -1]": {"HSE06": 25, "DD-r²SCAN": 27, "r²SCAN": 27}, "[0 1 -1]": {"HSE06": 79, "DD-r²SCAN": 82, "r²SCAN": 82}, "[1 0 1]": {"HSE06": 75, "DD-r²SCAN": 77, "r²SCAN": 79}}}}, {"charge": -2, "net_spin_μB": 0, "structure_in_HSE06": {"point_group_within_0.04_Å": "m", "in_words": "One Si has 4 P at 2.24 to 2.33 Å, and lies on a site of In, which in the perfect crystal has 4 neighbours at a mean 2.56 Å. A site of In, which in the perfect crystal has 4 neighbours at a mean 2.56 Å, is empty, with 3 P at 2.23 to 2.25 Å and 1 P at 2.50 Å from its middle. The host's other largest moves are P by 0.33 Å, P by 0.33 Å, P by 0.33 Å and P by 0.30 Å.", "nearest_atoms_Å": ["Si -0.04 1.47 1.47", "P 1.31 -2.79 -0.20", "P 1.31 -0.20 -2.79", "P -1.13 0.09 0.09", "P -1.26 -2.78 -2.78", "P -1.30 2.85 2.85", "P 1.36 2.79 0.15", "P 1.36 0.15 2.79"]}, "Bader_charges_and_volumes_in_HSE06": "Si +1.91 e and 10.6 Å³", "elastic_dipole_eV": {"HSE06": [-17.2, -15.1, -15.1, 1.4, -0.1, -0.1], "DD-r²SCAN": [-17.5, -15.4, -15.4, 1.3, 0.0, 0.0], "r²SCAN": [-17.3, -15.3, -15.3, 1.3, 0.0, 0.0]}, "relaxation_volume_Å3": {"HSE06": -36.6, "DD-r²SCAN": -36.3, "r²SCAN": -37.5}, "relaxation_volume_with_the_Fermi_level_at_the_conduction_band_Å3": {"HSE06": -64.9, "DD-r²SCAN": -64.4, "r²SCAN": -64.8}, "slopes_of_the_formation_energy": {"meV_per_%_of_biaxial_strain": {"(0 0 1), (0 1 0)": {"HSE06": 162, "DD-r²SCAN": 161, "r²SCAN": 159}, "(1 0 0)": {"HSE06": 118, "DD-r²SCAN": 118, "r²SCAN": 117}}, "meV_per_%_of_strain_under_uniaxial_stress": {"[1 1 0], [1 0 1]": {"HSE06": 81, "DD-r²SCAN": 80, "r²SCAN": 79}, "[1 -1 0], [1 0 -1]": {"HSE06": 79, "DD-r²SCAN": 79, "r²SCAN": 78}, "[0 1 1]": {"HSE06": 44, "DD-r²SCAN": 45, "r²SCAN": 45}, "[0 1 -1]": {"HSE06": 72, "DD-r²SCAN": 71, "r²SCAN": 71}}}}], "levels": [{"transition": "(-1/-2)", "above_the_valence_band_eV": {"HSE06": 0.72, "DD-r²SCAN": 0.76, "r²SCAN": 0.5}, "growth_of_its_distance_from_the_valence_band_meV_per_GPa": {"HSE06": -28, "DD-r²SCAN": -23, "r²SCAN": -19}, "growth_of_its_distance_from_the_conduction_band_meV_per_GPa": {"HSE06": 116, "DD-r²SCAN": 111, "r²SCAN": 104}}], "agreement_of_the_methods": "Each of the defect's volumes and slopes has 3 methods. Of the 20 that aren't close to zero, they agree on every sign, and their range is a median 3% of the largest size. They agree on the order of the charges' volumes.", "series_in_HSE06": {"hydrostatic_pressure": {"volume_change_%": [-1.5, 0.0, 1.5], "pressure_GPa": [1.08, 0.0, -1.0], "band_gap_eV": [1.456, 1.364, 1.272], "charge_-1": {"change_in_formation_energy_meV": [-226, 0, 194], "mean_distance_from_Si_to_its_4_nearest_P_Å": [2.295, 2.304, 2.314], "mean_distance_from_an_empty_site_of_In_to_its_neighbours_Å": [2.345, 2.403, 2.455]}, "charge_-2": {"change_in_formation_energy_meV": [-256, 0, 224], "mean_distance_from_Si_to_its_4_nearest_P_Å": [2.295, 2.305, 2.315], "mean_distance_from_an_empty_site_of_In_to_its_neighbours_Å": [2.258, 2.304, 2.349]}, "(-1/-2)_above_the_valence_band_eV": [0.688, 0.718, 0.749]}, "biaxial_strain_on_(0 0 1)_unless_another_is_named": {"strain_%": [-2.0, -1.0, 0.0, 1.0, 2.0], "stress_GPa": [-2.05, -0.99, 0.0, 0.94, 1.82], "volume_change_per_unit_strain": 0.93, "band_gap_eV": [1.398, 1.384, 1.364, 1.24, 1.119], "rise_of_the_valence_top_beyond_its_mean_slope_meV": [75, 36, 0, 66, 127], "what_spin–orbit_coupling_would_add_to_that_rise_meV": [-3, -2, 0, -21, -28], "charge_-1": {"plane": ["(0 0 1)", "(0 0 1)", null, "(0 1 0)", "(0 1 0)"], "change_in_formation_energy_meV": [-435, -197, 0, 24, 30], "mean_distance_from_Si_to_its_4_nearest_P_Å": [2.29, 2.297, 2.304, 2.309, 2.313], "mean_distance_from_an_empty_site_of_In_to_its_neighbours_Å": [2.306, 2.365, 2.403, 2.44, 2.477]}, "charge_-2": {"plane": ["(0 0 1)", "(0 0 1)", null, "(1 0 0)", "(1 0 0)"], "change_in_formation_energy_meV": [-517, -245, 0, -23, -58], "mean_distance_from_Si_to_its_4_nearest_P_Å": [2.291, 2.298, 2.305, 2.31, 2.314], "mean_distance_from_an_empty_site_of_In_to_its_neighbours_Å": [2.253, 2.278, 2.304, 2.336, 2.37]}, "(-1/-2)_above_the_valence_band_eV": [0.636, 0.67, 0.718, 0.671, 0.63]}, "uniaxial_stress_along_[1 1 0]_unless_another_is_named": {"strain_%": [-1.0, 0.0, 1.0], "stress_GPa": [-0.97, 0.0, 0.94], "volume_change_per_unit_strain": 0.46, "band_gap_eV": [1.339, 1.364, 1.302], "rise_of_the_valence_top_beyond_its_mean_slope_meV": [51, 0, 32], "what_spin–orbit_coupling_would_add_to_that_rise_meV": [-18, 0, -8], "charge_-1": {"direction": ["[1 -1 0]", null, "[1 0 -1]"], "change_in_formation_energy_meV": [-147, 0, -11], "mean_distance_from_Si_to_its_4_nearest_P_Å": [2.301, 2.304, 2.306], "mean_distance_from_an_empty_site_of_In_to_its_neighbours_Å": [2.379, 2.403, 2.419]}, "charge_-2": {"direction": ["[1 1 0]", null, "[0 1 1]"], "change_in_formation_energy_meV": [-189, 0, -25], "mean_distance_from_Si_to_its_4_nearest_P_Å": [2.302, 2.305, 2.306], "mean_distance_from_an_empty_site_of_In_to_its_neighbours_Å": [2.292, 2.304, 2.321]}, "(-1/-2)_above_the_valence_band_eV": [0.677, 0.718, 0.704]}}, "run_times": ["HSE06 relaxation and search for lower states of the perfect supercell, in the DFT code (256 atoms): 72 s on one H200.", "HSE06 relaxation and search for lower states, in the DFT code, 2 runs (255 atoms): 82 to 85 s each on one H100.", "HSE06 relaxations and searches for lower states under strain of the perfect supercell, in the DFT code, 7 runs (256 atoms): 112 to 225 s each on one H200.", "HSE06 relaxations and searches for lower states under strain of the perfect supercell, in the DFT code (256 atoms): 220 s on one H100.", "HSE06 relaxations and searches for lower states under strain, in the DFT code, 2 runs (255 atoms): 535 to 570 s each on one H100.", "DD-r²SCAN relaxation and search for lower states of the perfect supercell, in the DFT code (256 atoms): 83 s on one H200.", "DD-r²SCAN relaxation and search for lower states, in the DFT code, 2 runs (255 atoms): 93 to 97 s each on one H100.", "r²SCAN relaxation and search for lower states of the perfect supercell, in the DFT code (256 atoms): 167 s on 32 vCPUs (AMD EPYC).", "r²SCAN relaxation and search for lower states, in the DFT code, 2 runs (255 atoms): 311 to 606 s each on 32 vCPUs (AMD EPYC 9755)."]}